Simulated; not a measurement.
{"material": "I4/mmm Bi₂O₂Se(103) on C2/c LiTa₃O₈(11-1)", "family": "junctions of semiconductors and insulators", "design": {"substrate": "LiTa3O8", "film": "Bi2O2Se", "fit": 1}, "method": "One abrupt interface between two stoichiometric slabs in vacuum, at 0 K, with the film strained to the substrate. Indices are on the axes of each space group's standard setting. Each crystal was relaxed beforehand in r²SCAN+rVV10 in VASP. The learned potential PET-MAD ranked its faces and endings, and with D3 chose the arrangement, and but for magnetic metals and some other magnets set the film's thinning and inner displacements and each slab's far face, which DFT holds as they are. r²SCAN+rVV10 in our DFT code (PAW, 480 eV, dipole correction) relaxed up to 6 Å on each side of the interface, and the same atoms of each slab alone, for up to three pairs of endings. The values are those of the pair with the highest work of separation less the cost of its two cuts, which is the potential's less what the bare slabs gain in DFT. Band edges are those of the unstrained bulk crystals in HSE06, plus any spin–orbit shift, lined up by the atoms' potentials in each slab's middle, and followed to the interface along any field there. The spin–orbit shifts of Bi₂O₂Se are HSE06's own, on that build. They're how far the whole zone's edges move, against the mean potential, when the coupling is turned on. The spin–orbit shifts of LiTa₃O₈ are from r²SCAN in VASP. A bare slab's levels follow its field only until a band edge reaches the Fermi level, but the dipole follows it all the way, as the joined cell's levels do.", "check_against_measurements": {"summary": "The valence offsets were compared with published measurements on 103 pairs, whatever face was measured, and the conduction offsets on 40, many of them derived from measured gaps. They were 0.91 and 0.93 eV off (root mean square). Half of the valence offsets were within 0.38 eV, but 19 missed by over 1 eV, and the worst by 3.9 eV. Sorted afterwards, those with a face that is said to be made neutral by a partly filled plane, or with a warning of a field, did no better than predicting no change, and those with a gap of over 6 eV were about 1.2 eV off. The work and the dipole are unchecked. About a fifth of the library was added after this comparison: most of its magnets, ordered alloys and semimetals, every crystal of over 24 atoms, and those with Pr, Nd or a noble gas.", "properties": {"valence offset": {"bar": "missed, with a mean error in a change of 0.92 eV, against a bar of 0.35 and 1.76 for predicting no change", "least_change_taken_as_resolved": "0.95 eV"}, "conduction offset": {"bar": "missed, with a mean error in a change of 0.70 eV, against a bar of 0.35 and 1.42 for predicting no change", "least_change_taken_as_resolved": "0.95 eV"}}}, "known_limit": "Our DFT code often warns that a k-mesh, which is shifted off Γ, lacks the crystal's symmetry. For 107 bulk crystals with that warning, the HSE06 gaps were within 0.1 eV of VASP's. Its effect on the slabs is untested.", "warnings": ["Nothing tests how far the two crystals would react in time, or whether this interface could be grown. Other faces, endings or oxygen contents can give very different values."], "caution": "Some of these results are doubtful; see the notes after them.", "substrate": {"formula": "LiTa3O8", "space_group": "C2/c", "lattice_lengths_A": [9.385, 11.5, 5.027], "face": "(11-1)", "cells_in_the_ending": 1, "outer_planes_before_relaxing": "O, LiTaO at 0.5 Å, O₂ at 0.9 Å, O at 1.2 Å (the cut goes through a plane of O₂, and leaves it partly filled, with O)", "on_the_relaxed_bare_face": "each element's outermost atom lies at a depth of 0.0 Å for O, 0.3 Å for Li and 1.1 Å for Ta", "hse06_gap_eV": 4.9, "r2scan_rvv10_gap_without_spin_orbit_coupling_eV": 3.9, "spin_orbit_coupling_included": true, "bare_ionisation_energy_eV": 8.69, "bare_electron_affinity_eV": 3.79}, "film": {"formula": "Bi2O2Se", "space_group": "I4/mmm", "lattice_lengths_A": [3.884, 3.884, 12.224], "face": "(103)", "cells_in_the_ending": 1, "outer_planes_before_relaxing": "O, BiSe at 0.6 Å, Bi at 0.9 Å, O at 1.4 Å", "on_the_relaxed_bare_face": "each element's outermost atom lies at a depth of 0.0 Å for O, 0.6 Å for Bi and 0.9 Å for Se", "note": "The lattice lengths are the unstrained crystal's, and the bare levels the strained film's.", "hse06_gap_eV": 0.86, "r2scan_rvv10_gap_without_spin_orbit_coupling_eV": 0.85, "spin_orbit_coupling_included": true, "bare_ionisation_energy_eV": 5.48, "bare_electron_affinity_eV": 4.62}, "fit": "2 cells of Bi₂O₂Se(103) on 1 of LiTa₃O₈(11-1), with [010] along [1-10], in 65.3 Å² and 200 atoms; the film is strained by +4.6% and −4.9% in the plane and +0.4% along its normal", "values": {"valence_offset_eV": 1.78, "conduction_offset_eV": -2.25, "work_of_separation_J_per_m2": 1.27, "shortest_distance_across_A": 1.89, "interface_dipole_eV": -1.37, "alignment": "straddling (type I), with the lower conduction edge in Bi₂O₂Se and the higher valence edge in Bi₂O₂Se"}, "standard_errors": {}, "definitions": {"valence_offset_eV": "The film's valence edge less the substrate's.", "conduction_offset_eV": "The film's conduction edge less the substrate's.", "work_of_separation_J_per_m2": "The energy to part the interface into two relaxed slabs, with the film still strained.", "shortest_distance_across_A": "The shortest distance between an atom of the substrate and one of the film.", "interface_dipole_eV": "How far joining raises the film's levels against the substrate's, from where a common vacuum level puts them."}, "search": ["the learned potential PET-MAD, with D3's dispersion, relaxed 48 placings of 3 pairs of endings, and has a work of separation of 1.28 J/m² for this one", "LiTa₃O₈ ends, before relaxing and in one cell of its face, in O, LiTaO at 0.5 Å, O₂ at 0.9 Å, O at 1.2 Å (the cut goes through a plane of O₂, and leaves it partly filled, with O)", "Bi₂O₂Se ends, before relaxing and in one cell of its face, in O, BiSe at 0.6 Å, Bi at 0.9 Å, O at 1.4 Å"], "other_endings": ["in the same DFT with LiTa₃O₈ ending in Li, O at 0.3 Å, TaO at 0.8 Å, O₂ at 1.2 Å (the cut goes through a plane of O₂, and leaves it partly filled, with O), which ranks 0.38 J/m² behind: valence offset +1.74 eV, conduction offset −2.30 eV, dipole −0.66 eV and work of separation 0.87 J/m², with a bare ionisation energy of 7.93 eV for LiTa₃O₈ and O–Ta nearest across (its joined cell's furthest atom, of O, moved 0.61 Å)", "in the same DFT with LiTa₃O₈ ending in O, O at 0.5 Å, LiTa at 0.9 Å, O₂ at 1.4 Å (the cut goes through a plane of LiTaO₂, and leaves it partly filled, with O), which ranks 0.44 J/m² behind: valence offset +2.71 eV, conduction offset −1.33 eV, dipole −0.46 eV and work of separation 1.00 J/m², with a bare ionisation energy of 8.70 eV for LiTa₃O₈ and O–Ta nearest across (its joined cell's furthest atom, of O, moved 0.73 Å)"], "bonding": "shortest distance across 1.89 Å (O–Ta, the film's atom first); contacts within 1.17 times their covalent radii and 0.7 Å of both atoms' shortest: O–Ta 1.5 per nm² at 1.89 Å, Bi–O 4.6 per nm² at 2.22–2.50 Å, Se–Li 1.5 per nm² at 2.60 Å, Se–Ta 1.5 per nm² at 2.69 Å", "structure": {"cell_A": [[7.421, 0.0, 0.0], [1.531, 8.796, 0.0], [0.0, 0.0, 56.0]], "symbols": "O Li Ta O O O O O O Ta Ta O O Ta Ta O O O O O O Ta Li O O Li Ta O O O O O O Ta Ta O O Ta Ta O O O O O O Ta Li O O Li Ta O O O O O O Ta Ta O O Ta Ta O O O O O O Ta Li O O Li Ta O O O O O O Ta Ta O O Ta Ta O O O O O O Ta Li O O Li Ta O O O O O O Ta Ta O O Ta Ta O O O O O O Ta Li O O Bi Se Bi O O Bi Se Bi O O Bi Se Bi O O Bi Se Bi O O Bi Se Bi O O Bi Se Bi O O Bi Se Bi O O Bi Se Bi O O Bi Se Bi O O Bi Se Bi O O Bi Se Bi O O Bi Se Bi O O Bi Se Bi O O Bi Se Bi O O Bi Se Bi O O Bi Se Bi O", "substrate_atoms": 120, "positions_from_the_learned_potential_A": [[0.38, 1.04, 6.78], [4.75, 2.41, 7.1], [1.26, 2.44, 7.81], [5.6, 4.68, 6.71], [1.24, 4.16, 7.2], [2.91, 1.53, 7.41], [5.13, 0.48, 7.63], [8.5, 7.03, 7.86], [3.36, 5.47, 8.42], [3.38, 0.03, 8.6], [6.85, 0.14, 8.22], [7.29, 1.97, 8.99], [4.82, 3.2, 8.8], [5.34, 5.09, 8.39], [1.53, 5.45, 8.76], [3.04, 8.56, 9.05], [5.48, 7.07, 8.6], [7.09, 4.84, 9.26], [2.13, 3.24, 9.53], [3.83, 0.9, 10.15], [8.06, 8.53, 10.11], [3.87, 2.95, 10.4], [7.28, 3.14, 10.48], [1.69, 6.13, 10.63], [4.32, 4.76, 10.87], [6.47, 8.33, 11.27], [2.32, 8.27, 11.1], [5.64, 2.46, 11.29], [1.1, 1.24, 11.54], [4.01, 7.43, 11.54], [6.48, 6.33, 11.92], [0.79, 3.93, 12.23], [3.31, 2.7, 12.34], [4.6, 5.81, 12.48], [8.19, 5.84, 12.48], [1.43, 7.74, 12.69], [4.72, 0.44, 12.92], [5.37, 2.34, 13.14], [1.55, 2.37, 13.14], [2.84, 5.49, 13.28], [5.36, 4.25, 13.38], [7.09, 1.85, 13.69], [2.14, 0.69, 13.97], [5.08, 6.88, 14.13], [7.94, 5.73, 14.36], [5.34, 8.69, 14.5], [1.53, 8.73, 14.51], [1.71, 3.33, 14.84], [4.39, 2.02, 14.93], [6.1, 5.42, 15.27], [2.29, 5.46, 15.27], [7.12, 8.42, 15.42], [2.55, 7.27, 15.64], [3.96, 4.66, 15.8], [6.43, 3.5, 16.08], [0.74, 1.1, 16.39], [4.79, 8.66, 16.49], [4.55, 2.98, 16.63], [0.73, 3.01, 16.63], [1.38, 4.91, 16.85], [6.21, 6.41, 17.08], [6.86, 8.31, 17.3], [3.04, 8.34, 17.3], [2.8, 2.66, 17.43], [5.32, 1.42, 17.54], [8.58, 7.82, 17.85], [3.63, 6.66, 18.13], [5.04, 4.05, 18.28], [7.89, 2.9, 18.51], [5.3, 5.86, 18.65], [1.49, 5.9, 18.66], [1.67, 0.5, 19.0], [5.88, 7.99, 19.09], [6.06, 2.59, 19.42], [2.25, 2.63, 19.43], [7.08, 5.59, 19.57], [2.51, 4.44, 19.8], [3.92, 1.83, 19.96], [6.39, 0.67, 20.23], [2.23, 7.07, 20.54], [4.75, 5.83, 20.65], [4.51, 0.15, 20.79], [0.69, 0.18, 20.79], [1.34, 2.08, 21.0], [6.17, 3.58, 21.23], [6.82, 5.48, 21.45], [3.0, 5.51, 21.45], [4.29, 8.62, 21.59], [6.81, 7.39, 21.71], [1.1, 4.96, 21.98], [3.59, 3.82, 22.29], [5.0, 1.21, 22.44], [0.43, 0.08, 22.66], [5.25, 3.02, 22.79], [1.36, 3.05, 22.78], [3.11, 6.47, 23.13], [5.83, 5.14, 23.24], [7.57, 8.45, 23.53], [3.74, 8.6, 23.55], [6.99, 2.76, 23.77], [2.41, 1.62, 23.92], [5.41, 7.82, 24.14], [7.88, 6.59, 24.46], [2.08, 4.25, 24.66], [4.67, 2.96, 24.81], [5.9, 6.08, 24.94], [2.18, 6.18, 25.06], [2.78, 8.06, 25.13], [6.11, 0.65, 25.3], [6.72, 2.66, 25.65], [2.89, 2.82, 25.54], [4.19, 5.8, 25.59], [6.65, 4.53, 25.97], [1.02, 2.17, 26.16], [3.29, 0.87, 26.27], [6.44, 7.16, 26.64], [1.84, 6.03, 26.9], [4.95, 0.27, 26.71], [1.41, 0.37, 26.59], [5.7, 2.03, 27.3], [5.85, 6.98, 49.29], [5.86, 4.71, 48.71], [7.75, 2.15, 48.45], [7.77, 7.84, 48.37], [7.72, 5.67, 47.86], [5.86, 4.29, 46.54], [5.86, 1.99, 46.15], [5.72, 7.94, 45.86], [7.73, 5.16, 45.49], [7.75, 2.97, 45.05], [5.93, 1.41, 43.74], [7.5, 7.95, 43.21], [5.8, 5.13, 43.01], [7.79, 2.38, 42.81], [0.42, 0.1, 42.28], [7.56, 7.41, 40.92], [7.61, 5.16, 40.39], [5.9, 2.34, 40.19], [5.71, 8.38, 39.99], [5.76, 6.1, 39.46], [7.66, 4.62, 38.1], [7.71, 2.36, 37.57], [7.53, 8.34, 37.37], [5.81, 5.59, 37.16], [5.86, 3.31, 36.64], [0.34, 1.83, 35.28], [5.63, 8.37, 34.74], [7.64, 5.55, 34.55], [5.92, 2.8, 34.34], [5.97, 0.52, 33.81], [5.65, 7.81, 32.46], [5.64, 5.57, 31.82], [7.74, 2.8, 31.71], [7.53, 8.65, 31.5], [7.56, 6.43, 31.0], [5.46, 4.9, 29.53], [5.93, 2.79, 29.44], [1.94, 8.57, 28.91], [7.66, 5.88, 28.41], [7.67, 3.62, 28.44], [2.14, 6.98, 49.29], [2.15, 4.71, 48.71], [4.03, 2.15, 48.45], [4.06, 7.84, 48.37], [4.01, 5.67, 47.86], [2.15, 4.29, 46.54], [2.15, 1.99, 46.15], [2.01, 7.94, 45.86], [4.02, 5.16, 45.49], [4.04, 2.97, 45.05], [2.21, 1.41, 43.74], [3.79, 7.95, 43.21], [2.09, 5.13, 43.01], [4.08, 2.38, 42.81], [4.13, 0.1, 42.28], [3.85, 7.41, 40.92], [3.9, 5.16, 40.39], [2.19, 2.34, 40.19], [2.0, 8.38, 39.99], [2.05, 6.1, 39.46], [3.95, 4.62, 38.1], [4.0, 2.36, 37.57], [3.82, 8.34, 37.37], [2.1, 5.59, 37.16], [2.15, 3.31, 36.64], [4.05, 1.83, 35.28], [1.92, 8.37, 34.74], [3.93, 5.55, 34.55], [2.2, 2.8, 34.34], [2.26, 0.52, 33.81], [1.99, 7.78, 32.49], [1.98, 5.56, 31.93], [3.95, 2.78, 31.83], [2.27, 0.01, 31.54], [3.84, 6.59, 30.91], [2.2, 5.03, 29.55], [2.13, 2.87, 29.09], [5.7, 8.7, 29.21], [3.77, 6.27, 28.61], [3.17, 3.46, 27.29]], "relaxed_positions_A": [[0.38, 1.04, 6.78], [4.75, 2.41, 7.1], [1.26, 2.44, 7.81], [5.6, 4.68, 6.71], [1.24, 4.16, 7.2], [2.91, 1.53, 7.41], [5.13, 0.48, 7.63], [8.5, 7.03, 7.86], [3.36, 5.47, 8.42], [3.38, 0.03, 8.6], [6.85, 0.14, 8.22], [7.29, 1.97, 8.99], [4.82, 3.2, 8.8], [5.34, 5.09, 8.39], [1.53, 5.45, 8.76], [3.04, 8.56, 9.05], [5.48, 7.07, 8.6], [7.09, 4.84, 9.26], [2.13, 3.24, 9.53], [3.83, 0.9, 10.15], [8.06, 8.53, 10.11], [3.87, 2.95, 10.4], [7.28, 3.14, 10.48], [1.69, 6.13, 10.63], [4.32, 4.76, 10.87], [6.47, 8.33, 11.27], [2.32, 8.27, 11.1], [5.64, 2.46, 11.29], [1.1, 1.24, 11.54], [4.01, 7.43, 11.54], [6.48, 6.33, 11.92], [0.79, 3.93, 12.23], [3.31, 2.7, 12.34], [4.6, 5.81, 12.48], [8.19, 5.84, 12.48], [1.43, 7.74, 12.69], [4.72, 0.44, 12.92], [5.37, 2.34, 13.14], [1.55, 2.37, 13.14], [2.84, 5.49, 13.28], [5.36, 4.25, 13.38], [7.09, 1.85, 13.69], [2.14, 0.69, 13.97], [5.08, 6.88, 14.13], [7.94, 5.73, 14.36], [5.34, 8.69, 14.5], [1.53, 8.73, 14.51], [1.71, 3.33, 14.84], [4.39, 2.02, 14.93], [6.1, 5.42, 15.27], [2.29, 5.46, 15.27], [7.12, 8.42, 15.42], [2.55, 7.27, 15.64], [3.96, 4.66, 15.8], [6.43, 3.5, 16.08], [0.74, 1.1, 16.39], [4.79, 8.66, 16.49], [4.55, 2.98, 16.63], [0.73, 3.01, 16.63], [1.38, 4.91, 16.85], [6.21, 6.41, 17.08], [6.86, 8.31, 17.3], [3.04, 8.34, 17.3], [2.8, 2.66, 17.43], [5.32, 1.42, 17.54], [8.58, 7.82, 17.85], [3.63, 6.66, 18.13], [5.04, 4.05, 18.28], [7.89, 2.9, 18.51], [5.3, 5.86, 18.65], [1.49, 5.9, 18.66], [1.67, 0.5, 19.0], [5.88, 7.99, 19.09], [6.06, 2.59, 19.42], [2.25, 2.63, 19.43], [7.08, 5.59, 19.57], [2.51, 4.44, 19.8], [3.92, 1.83, 19.96], [6.39, 0.67, 20.23], [2.23, 7.07, 20.54], [4.75, 5.83, 20.65], [4.51, 0.15, 20.79], [0.69, 0.18, 20.79], [1.34, 2.08, 21.0], [6.17, 3.58, 21.23], [6.82, 5.48, 21.45], [3.0, 5.51, 21.45], [4.29, 8.62, 21.59], [6.8, 7.39, 21.71], [1.1, 4.97, 21.98], [3.59, 3.83, 22.29], [4.99, 1.22, 22.43], [0.43, 0.07, 22.66], [5.26, 3.02, 22.8], [1.4, 3.06, 22.8], [3.12, 6.48, 23.13], [5.84, 5.14, 23.24], [7.56, 8.43, 23.51], [3.74, 8.59, 23.56], [7.0, 2.76, 23.77], [2.42, 1.6, 23.94], [5.42, 7.82, 24.16], [7.9, 6.58, 24.45], [2.1, 4.25, 24.66], [4.67, 2.95, 24.81], [5.93, 6.08, 24.95], [2.2, 6.17, 25.06], [2.8, 8.06, 25.14], [6.12, 0.65, 25.27], [6.73, 2.64, 25.64], [2.89, 2.81, 25.56], [4.21, 5.8, 25.59], [6.64, 4.51, 25.96], [1.03, 2.17, 26.18], [3.3, 0.87, 26.3], [6.47, 7.14, 26.65], [1.84, 6.03, 26.9], [4.97, 0.26, 26.68], [1.42, 0.36, 26.61], [5.74, 1.99, 27.3], [5.86, 6.97, 49.33], [5.87, 4.7, 48.75], [7.75, 2.14, 48.49], [7.78, 7.83, 48.41], [7.73, 5.66, 47.91], [5.87, 4.28, 46.58], [5.87, 1.98, 46.19], [5.73, 7.93, 45.9], [7.74, 5.15, 45.53], [7.76, 2.96, 45.09], [5.93, 1.4, 43.78], [7.51, 7.94, 43.25], [5.81, 5.12, 43.05], [7.8, 2.37, 42.85], [0.43, 0.09, 42.32], [7.57, 7.4, 40.96], [7.62, 5.15, 40.43], [5.91, 2.33, 40.23], [5.72, 8.37, 40.03], [5.77, 6.09, 39.5], [7.67, 4.61, 38.14], [7.72, 2.36, 37.61], [7.54, 8.33, 37.41], [5.82, 5.58, 37.21], [5.87, 3.3, 36.68], [0.35, 1.82, 35.32], [5.64, 8.36, 34.79], [7.65, 5.54, 34.59], [5.92, 2.79, 34.38], [5.98, 0.51, 33.86], [5.66, 7.81, 32.48], [5.64, 5.58, 31.85], [7.74, 2.79, 31.71], [7.53, 8.67, 31.55], [7.57, 6.44, 31.03], [5.49, 4.93, 29.57], [5.92, 2.82, 29.45], [1.95, 8.53, 28.93], [7.68, 5.94, 28.46], [7.66, 3.64, 28.45], [2.15, 6.97, 49.33], [2.16, 4.7, 48.75], [4.04, 2.14, 48.49], [4.07, 7.83, 48.41], [4.02, 5.66, 47.91], [2.16, 4.28, 46.58], [2.16, 1.98, 46.19], [2.02, 7.93, 45.9], [4.03, 5.15, 45.53], [4.05, 2.96, 45.09], [2.22, 1.4, 43.78], [3.8, 7.94, 43.25], [2.1, 5.12, 43.05], [4.08, 2.37, 42.85], [4.14, 0.09, 42.32], [3.86, 7.4, 40.96], [3.91, 5.15, 40.43], [2.2, 2.33, 40.23], [2.01, 8.37, 40.03], [2.06, 6.09, 39.5], [3.96, 4.61, 38.14], [4.01, 2.36, 37.61], [3.83, 8.33, 37.41], [2.11, 5.58, 37.21], [2.16, 3.3, 36.68], [4.06, 1.82, 35.32], [1.93, 8.36, 34.79], [3.94, 5.54, 34.59], [2.21, 2.79, 34.38], [2.27, 0.51, 33.86], [1.99, 7.77, 32.52], [1.99, 5.58, 31.94], [3.97, 2.74, 31.85], [2.29, 0.01, 31.57], [3.85, 6.59, 30.93], [2.2, 5.04, 29.58], [2.12, 2.9, 29.11], [5.71, 8.64, 29.22], [3.81, 6.28, 28.63], [3.19, 3.47, 27.3]], "largest_force_eV_per_A": 0.025}, "notes_on_the_results": {"warnings": ["LiTa₃O₈'s bare levels, and so the dipole, are those of its partly filled plane, and may be far from a real surface's. So may the line-up, where the crystals hardly bond.", "The joined cell has rearranged, moving an atom of O in Bi₂O₂Se by 1.2 Å, and another search could end elsewhere.", "The crystals have begun to react or mix, and the values include that. These atoms have lost at least half of their shortest bonds to their own crystal, and are bonded to the other: 1 O of Bi₂O₂Se (from Bi to Ta).", "The comparison with measurements had no search of the whole zone, and took every spin–orbit shift from r²SCAN, so it doesn't test how the edges of Bi₂O₂Se are found here."]}, "run_times": ["structure search with the learned potential PET-MAD and D3 (200 atoms): 580 s on 16 vCPUs (AMD EPYC).", "r²SCAN+rVV10 potentials and edges of a bulk crystal in our DFT code, 2 runs (5 to 24 atoms): 5 to 10 s each on 16 vCPUs (AMD EPYC).", "HSE06 band edges of a bulk crystal in our DFT code (24 atoms): 12 s on 60 vCPUs (AMD EPYC).", "HSE06 band edges of a bulk crystal in our DFT code (5 atoms): 6 s on 16 vCPUs (AMD EPYC).", "r²SCAN+rVV10 relaxation of a slab in our DFT code, 7 runs (80 to 200 atoms): 57 to 639 s each on 16 vCPUs (AMD EPYC, Intel Xeon).", "r²SCAN+rVV10 single point of a slab in our DFT code, 3 runs (200 atoms): 168 to 392 s each on 60 vCPUs (AMD EPYC, Intel Xeon).", "r²SCAN+rVV10 single point of a slab in our DFT code, 4 runs (80 to 120 atoms): 76 to 164 s each on 16 vCPUs (AMD EPYC).", "HSE06 band edges of LiTa₃O₈, at listed points and over the zone, in our DFT code (24 atoms): 21 s on 16 vCPUs (AMD EPYC).", "HSE06 band edges of Bi₂O₂Se, at listed points and over the zone, in our DFT code (5 atoms): 14 s on 16 vCPUs (AMD EPYC).", "HSE06 band edges of Bi₂O₂Se over the zone, without and with spin–orbit coupling, each started from r²SCAN, in our DFT code (5 atoms): 34 s on 16 vCPUs (Intel Xeon)."]}